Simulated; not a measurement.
{"property": "ideal tensile strength", "host": "VSi2", "host_structure": "C40", "load": "tension along [2 -1 -1 0]", "series": ["Ideal strengths of C40 VSi2", "The ideal strength of C40 crystals in tension along [2 -1 -1 0]"], "definition": "The crystal is stretched along [2 -1 -1 0], which is z, with its atoms and the other five stresses relaxed. The x axis is along [0 0 0 1]. The ideal strength is the first peak of the true stress against the engineering strain, along a path that keeps the cell's periodicity and the symmetry that the load leaves. It is an upper bound for a crystal with no defects, and real ones usually fail far below it.", "method": "r²SCAN, PBEsol and RPBE each relaxed the crystal and followed its own path, in VASP 6.6.1 (a patched build), in a cell of 9 atoms with 972 k-points and Methfessel–Paxton smearing of 0.2 eV. All values are from plane waves to 600 eV and the PAW datasets V_sv_GW and Si. Stresses were corrected for the basis's Pulay stress. An optimiser of ours relaxed whatever the load's symmetry leaves free, until what was left should change the stress by about 1% or 0.02 GPa, though a point, even the peak, can be some 6% high where the crystal is about to give way. The highest point was then nudged, within that symmetry, and relaxed again more tightly. A fall of under 2% or 0.12 GPa isn't counted as a peak. The peak is the highest calculated point, so its strain can be off by half a step, and its stress can be about 2% low. The runs had no spin. r²SCAN's path was tested near its highest stress, and further back if it was unstable there. The test took the phonons by finite displacements (Phonopy), at the 2 wavevectors of a supercell of 18 atoms with 192 k-points, and long waves in every direction from the elastic constants under that stress. It misses instabilities at other wavevectors, and any that has healed by that strain. Wavevectors are in the conventional cell's reciprocal vectors. There is no spin–orbit coupling, zero-point motion or temperature.", "known_errors": "On the cases calculated so far, the main method missed its check against published measurements, most of them taken from abstracts or at second hand: the limit in tension should be at least the strength of the best whiskers, nanowires and sheets, and was 2.4 times that at the median of 31 axes. But it was over 10% below in 5, mostly fcc metals along [1 1 0], whose measurements are themselves doubtful. Over all, the order was right in 84% of the pairs whose measurements differ by over 30%. In a sample of cases, a finer k-mesh with less smearing moved most peaks by under 1%, but several metals' by up to 7%. Where a curve pauses, the mesh can also decide whether that pause counts as the first peak, and so change the value severalfold. Single points in a second code, our DFT code, on the same structures gave most peak stresses within 2%, and all over 1 GPa within 6%. A metal's first slope is less certain than its peak. ", "doubts": ["Some of these results are doubtful; see the notes after them."], "peak_stress_GPa": {"r2SCAN": 31.2, "PBEsol": 31.5, "RPBE": 27.5}, "agreement": "The methods span 4 GPa, or 13% of their mean size.", "strain_at_the_peak_percent": {"r2SCAN": 17.5, "PBEsol": 20.0, "RPBE": 17.5}, "how_the_path_ends": {"r2SCAN, PBEsol and RPBE": "The stress passes through a smooth peak."}, "earlier_instability": "In r²SCAN no tested phonon or long wave is clearly unstable at a strain of 15.0%, where the stress is 97% of its highest.", "peak_stress_over_modulus_under_this_load_r2SCAN": 0.082, "unstrained_crystal": {"space_group": "P6_222 (180)", "conventional_cell_to_which_the_indices_refer": {"r2SCAN": {"a_ang": 4.531, "c_ang": 6.324, "gamma": 120.0}, "PBEsol": {"a_ang": 4.525, "c_ang": 6.324, "gamma": 120.0}, "RPBE": {"a_ang": 4.589, "c_ang": 6.397, "gamma": 120.0}}, "modulus_under_this_load_from_the_elastic_constants_r2SCAN_GPa": 380, "the_same_from_a_parabola_through_the_path's_first_three_points_r2SCAN_GPa": 379, "structure_r2SCAN": {"cell_ang": [[0.0, 0.0, 4.531], [0.0, -3.924, -2.266], [6.324, 0.0, 0.0]], "atoms_ang": ["V 3.162 0.000 2.266", "V 1.054 -1.962 -1.133", "V 5.270 -1.962 1.133", "Si 3.162 -1.276 0.000", "Si 1.054 -3.286 1.161", "Si 5.270 -3.286 -1.161", "Si 3.162 -2.648 2.266", "Si 1.054 -0.638 1.105", "Si 5.270 -0.638 3.426"]}}, "path_r2SCAN": {"columns": ["strain_percent", "stress_GPa", "energy_meV_per_atom", "volume_change_percent", "strain_along_x_percent", "strain_along_y_percent", "the_Si–Si_bond_that_stretches_most_ang"], "rows": ["0.0 | 0.02 | 0.0 | 0.0 | 0.0 | 0.0 | 2.649", "1.0 | 3.67 | 1.5 | 0.7 | -0.2 | -0.1 | 2.671", "2.5 | 8.65 | 8.7 | 1.9 | -0.4 | -0.2 | 2.704", "5.0 | 15.7 | 32.5 | 3.8 | -0.8 | -0.4 | 2.764", "7.5 | 21.3 | 68.2 | 5.7 | -1.1 | -0.6 | 2.824", "10.0 | 25.5 | 113.2 | 7.7 | -1.5 | -0.6 | 2.889", "12.5 | 28.5 | 164.7 | 9.6 | -1.9 | -0.7 | 2.956", "15.0 | 30.4 | 220.8 | 11.6 | -2.3 | -0.7 | 3.027", "17.5 | 31.2 | 279.0 | 13.4 | -2.8 | -0.8 | 3.102", "20.0 | 31.1 | 337.7 | 15.1 | -3.4 | -0.7 | 3.177", "22.5 | 30.4 | 395.2 | 16.8 | -4.1 | -0.6 | 3.264"]}, "tests_of_stability_r2SCAN": {"columns": ["strain_percent", "lowest_phonon", "stiffness_of_the_softest_long_wave_GPa"], "rows": ["15.0 | 1.96 THz at q = (0, 0, 0.5) | 39.7"]}, "path_PBEsol_strain_percent_and_stress_GPa": "0.0 0.0; 1.0 3.62; 2.5 8.53; 5.0 15.5; 7.5 21.0; 10.0 25.2; 12.5 28.3; 15.0 30.4; 17.5 31.5; 20.0 31.5; 22.5 30.9; 25.0 29.8", "path_RPBE_strain_percent_and_stress_GPa": "0.0 0.0; 1.0 3.23; 2.5 7.62; 5.0 13.8; 7.5 18.7; 10.0 22.4; 12.5 25.1; 15.0 26.8; 17.5 27.5; 20.0 27.5; 22.5 26.9", "at_the_highest_stress_r2SCAN": {"space_group": "C222 (21)", "stresses_xx_yy_zz_yz_xz_xy_GPa_tension_positive": [-0.02, 0.02, 31.2, 0.0, 0.0, 0.0], "bonds_in_the_cell_with_their_lengths_unstrained_and_here_ang": ["2 Si–Si: 2.65 to 3.10", "4 V–Si: 2.65 to 3.06", "4 V–Si: 2.60 to 2.99", "4 V–Si: 2.60 to 2.89", "2 Si–Si: 2.65 to 2.91", "2 Si–Si: 2.55 to 2.76", "1 Si–Si: 2.55 to 2.71", "5 more sets", "4 V–Si: 2.60 to 2.56", "2 Si–Si: 2.46 to 2.42", "2 V–Si: 2.65 to 2.54"], "structure": {"cell_ang": [[0.0, 0.0, 5.324], [0.0, -3.894, -2.662], [6.148, 0.0, 0.0]], "atoms_ang": ["V 3.074 0.000 2.662", "V 1.062 -1.947 -1.331", "V 5.085 -1.947 1.331", "Si 3.074 -1.357 0.000", "Si 1.047 -3.284 1.426", "Si 5.101 -3.284 -1.426", "Si 3.074 -2.537 2.662", "Si 1.047 -0.610 1.236", "Si 5.101 -0.610 4.088"]}}, "notes_on_the_results": {"doubts": ["At the highest stress, r²SCAN has a state with moments of up to 0.28 μB that is 1.0 meV an atom lower. On the same structure its stress is about 31.2 GPa, against 31.2 without spin."]}, "run_times": ["r²SCAN relaxation of the crystal, in VASP (9 atoms): 629 s on 32 vCPUs (AMD EPYC).", "r²SCAN relaxations along the path, in VASP, 2 runs (9 atoms): 354 to 1,318 s each on 32 vCPUs (AMD EPYC, Intel Xeon).", "r²SCAN single point at the peak, and a trial of moments, in VASP (9 atoms): 399 s on 32 vCPUs (AMD EPYC).", "r²SCAN phonons and stiffness of the unstrained crystal, in VASP (36 atoms): 6,319 s on 32 vCPUs (AMD EPYC).", "r²SCAN phonons and stiffness of the strained crystal, in VASP (18 atoms): 5,892 s on 32 vCPUs (AMD EPYC).", "PBEsol relaxation of the crystal, in VASP (9 atoms): 91 s on 32 vCPUs (AMD EPYC).", "PBEsol relaxations along the path, in VASP (9 atoms): 807 s on 32 vCPUs (Intel Xeon).", "RPBE relaxation of the crystal, in VASP (9 atoms): 88 s on 32 vCPUs (Intel Xeon).", "RPBE relaxations along the path, in VASP (9 atoms): 784 s on 32 vCPUs (Intel Xeon)."]}